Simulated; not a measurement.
{"series": "Thermal ALD on tetragonal MoSi₂(110) from Mo(N(CH3)2)4", "what_changes": "the co-reactant", "about": "These values are gathered from the members' own records, and the series may have further members that aren't given here. A pair of members is compared in the methods that have both. The methods disagree on it if two put it in opposite orders, each by more than any stated margin, and it's otherwise too close to tell if one is within that margin. Signs are counted likewise. A percentage is null where the mean size is within the margin. Agreement between methods doesn't show that they're right.", "quantities": [{"quantity": "the width of the film's window of self-limited growth up to 400 °C, in K (25 for each temperature in it)", "methods_and_checks": ["Our own mean-field simulations of thermal ALD on one face of the film, every 25 °C from 50 to 650 °C, with rate constants from plane-wave DFT: rev-vdW-DF2's structures and vibrations, and each functional's single points. Doses are 10 Pa of the precursor for 2 s and 100 Pa of each co-reactant for 10 s. optB88-vdW is close kin to rev-vdW-DF2, and RPBE has no dispersion, which can give a molecule a false barrier to landing. The model has only the film's own surface and buries free carbon only where a quantity says so, so it can miss the decomposition that ends a real window. It assumes that by-products never return, so that an uphill cycle can run, that a dose of Si or B limits itself, and that just one layer of a compound film can react in a cycle, and mixes freely. It also assumes that H and a co-reactant's own species don't crowd the precursor's, though in DFT's layers they do. Many windows rest on that, so a note gives rev-vdW-DF2's value with shared crowding where it differs. Each cycle has its own list of steps, whose choice can change a carbon-bearing precursor's growth hundreds of times, and decide whether there is any. A full layer can jam, since a step's products need their whole size in it, which can give a false lack of growth. Growth can be very sensitive to those sizes: making one residue 7% smaller cut one cycle's a hundredfold, and giving fragments that differ only in H their own sizes, in place of one, moved some onsets by over 200 K, in several functionals alike. Growth counts as the film's where it's near its composition, the precursor doesn't go on depositing with its residues, and no one foreign solid stays favoured, with over one atom a nm² of its foreign elements on the face, through all the doses (in unlimited growth, the precursor's) of the last cycle, or of most of the last ones where they swing. One usually is after some dose, so a real film may be impure. Growth doesn't count as self-limited where a longer dose of the precursor, or of a co-reactant with Al or Zn, was found to raise the deposit steeply, to several layers. All four functionals put every checked deposition from a halide, a carbonyl or RuO4 too far uphill, by about half of its enthalpy's mean size, so a lack of growth, or etching, may be false even where they agree. This model missed our pass mark against published processes (70% of each outcome right, and temperatures within 50 K, better than guessing their median and 75% in order). So did an earlier version, whose cases guided its changes. It ran at its own doses, on flat faces, and is fitted to no case, but wasn't built blind to any. Growth counted, self-limited or not, at any temperature that the paper tried, unless one foreign solid stayed favoured. The figures are rev-vdW-DF2's. Its new cases are too few for a pass. Of 6 processes that grew the metal, it grew it in 3, but all of those are just old cases with one more dose. In 6 that grew an oxide or a nitride, it grew no metal, but nothing else either. For 7 precursors, its temperatures of decomposition were a mean 219 K from the published ones (42% of the absolute temperature; +162 K with its sign), or 120 K (23%; +40 K) if their carbon can become graphite, against 85 K for guessing their median. Many of the published ones are only upper bounds, and one is disputed. On the old cases, which are no test of the changes, it grew the metal in 19 of the 24 that did (RPBE in 4, and rev-vdW-DF2 in 2 if every adsorbate crowds every other), and wrongly in 3 of the 11 that didn't. It was off by 78 K (16%; +58 K) in 18 lowest reported temperatures of growth, against 47 K for guessing, and by 267 K (50%; +255 K) in 8 of decomposition, or 126 K (24%; +37 K) with graphite, against 86 K. Temperatures outside 50 to 650 °C count as those ends, and without graphite 9 of the 15 precursors didn't decompose below 650 °C. Most of the processes that grew the metal burn the ligands of Ru, Rh or Ir, and none confirms the model's growth from a chloride, or of a silicide or an aluminide. The model also missed our pass mark on published processes for Co, Cu, Ni, Pt, W and four nitrides, with no silicide or aluminide among them. They were listed beforehand, but the model was then changed after runs on closely related cycles, and a few weren't calculated. In rev-vdW-DF2 it grew the metal in 13 of 15 that did (7 if every adsorbate crowds every other, and 4 in RPBE), though two of those were only a Cu precursor's own decomposition. The count stayed at 13 until more of nitrogen's steps were added, which made it 14, but that came after these results had been seen, so the gain is no test. It grew the metal in just 2 of 12 more that had been set aside as poorer tests. It grew a conducting nitride in 2 of 10 that did, and only from 450 °C. Of 28 that gave an oxide, another nitride or nothing, it wrongly grew the conductor in 11 (4 with that crowding), and nothing in 14. With O₂ or O₃ as the only co-reactant, all 12 processes of Co, Cu, Ni and W really gave oxides, but it gave the metal in 7. It was off by a mean 122 K (23% of the absolute temperature; +89 K with its sign) in 11 lowest reported temperatures of growth, most of all on the nitrides, against 79 K for guessing their median. In 11 temperatures of decomposition, many only bounds and none on Cu or Ni, it was off by 264 K (51%; +264 K), or 135 K (26%; +84 K) with graphite, against 66 K. Those figures count as 650 °C the 2 that didn't grow below that, and the 7 that didn't decompose (1 with graphite)."], "members": [{"member": "Si2Cl6 and then H2", "note": "Any metal from the precursor by itself grows at this compound face's rates, though it would soon cover the face, so such growth may be false. The precursor's carbon has no sink in the model's main runs, so any that stays shuts the face, and limits the growth by assumption. A lack of deposition by the precursor alone, or a window's upper end, is therefore no sign that it's stable. In the other limit, if its carbon can also become graphite with no barrier, which may be too easy, the precursor alone first goes on depositing at 225 °C in rev-vdW-DF2. Only bare C atoms and chains become graphite, so any other fragments can jam the face, and delay that by over 100 K. Growth counts as self-limited at 525 to 650 °C in rev-vdW-DF2; 525 to 650 °C in r²SCAN+rVV10; 475 to 650 °C in optB88-vdW, though it's unlimited at a lower temperature. Only thresholds tell the two apart, so it may still rise in step with the dose. Up to 400 °C the film is etched as MoCl4 in only some functionals (400 °C in RPBE), so that may be their error. In rev-vdW-DF2 at 350 to 400 °C a dose converts or removes nearly all of the main solid in the one layer within reach, so with a deeper reach it might go on.", "rev-vdW-DF2": 0.0, "r²SCAN+rVV10": 0.0, "optB88-vdW": 0.0, "RPBE": 0.0}, {"member": "Si2H6", "note": "Any metal from the precursor by itself grows at this compound face's rates, though it would soon cover the face, so such growth may be false. The precursor's carbon has no sink in the model's main runs, so any that stays shuts the face, and limits the growth by assumption. A lack of deposition by the precursor alone, or a window's upper end, is therefore no sign that it's stable. In the other limit, if its carbon can also become graphite with no barrier, which may be too easy, the precursor alone first goes on depositing at 225 °C in rev-vdW-DF2. Only bare C atoms and chains become graphite, so any other fragments can jam the face, and delay that by over 100 K. Growth counts as self-limited at 375 °C in r²SCAN+rVV10, though it's unlimited at a lower temperature. Only thresholds tell the two apart, so it may still rise in step with the dose.", "rev-vdW-DF2": 0.0, "r²SCAN+rVV10": 0.0, "optB88-vdW": 0.0, "RPBE": 0.0}, {"member": "Si3H8", "note": "Any metal from the precursor by itself grows at this compound face's rates, though it would soon cover the face, so such growth may be false. The precursor's carbon has no sink in the model's main runs, so any that stays shuts the face, and limits the growth by assumption. A lack of deposition by the precursor alone, or a window's upper end, is therefore no sign that it's stable. In the other limit, if its carbon can also become graphite with no barrier, which may be too easy, the precursor alone first goes on depositing at 225 °C in rev-vdW-DF2. Only bare C atoms and chains become graphite, so any other fragments can jam the face, and delay that by over 100 K. Growth counts as self-limited at 350 °C in rev-vdW-DF2; 375 °C in r²SCAN+rVV10, though it's unlimited at a lower temperature. Only thresholds tell the two apart, so it may still rise in step with the dose.", "rev-vdW-DF2": 0.0, "r²SCAN+rVV10": 0.0, "optB88-vdW": 0.0, "RPBE": 0.0}, {"member": "SiCl4 and then H2", "note": "Any metal from the precursor by itself grows at this compound face's rates, though it would soon cover the face, so such growth may be false. The precursor's carbon has no sink in the model's main runs, so any that stays shuts the face, and limits the growth by assumption. A lack of deposition by the precursor alone, or a window's upper end, is therefore no sign that it's stable. In the other limit, if its carbon can also become graphite with no barrier, which may be too easy, the precursor alone first goes on depositing at 225 °C in rev-vdW-DF2. Only bare C atoms and chains become graphite, so any other fragments can jam the face, and delay that by over 100 K. Growth counts as self-limited at 525 to 575 °C in rev-vdW-DF2; 525 to 625 °C in r²SCAN+rVV10; 475 to 525 °C in optB88-vdW, though it's unlimited at a lower temperature. Only thresholds tell the two apart, so it may still rise in step with the dose. Up to 400 °C the film is etched as MoCl4 in only some functionals (400 °C in RPBE), so that may be their error.", "rev-vdW-DF2": 0.0, "r²SCAN+rVV10": 0.0, "optB88-vdW": 0.0, "RPBE": 0.0}, {"member": "SiH2I2", "note": "Any metal from the precursor by itself grows at this compound face's rates, though it would soon cover the face, so such growth may be false. The precursor's carbon has no sink in the model's main runs, so any that stays shuts the face, and limits the growth by assumption. A lack of deposition by the precursor alone, or a window's upper end, is therefore no sign that it's stable. In the other limit, if its carbon can also become graphite with no barrier, which may be too easy, the precursor alone first goes on depositing at 225 °C in rev-vdW-DF2. Only bare C atoms and chains become graphite, so any other fragments can jam the face, and delay that by over 100 K. Growth counts as self-limited at 400 to 650 °C in rev-vdW-DF2; 350 to 400 °C in r²SCAN+rVV10; 300 to 650 °C in optB88-vdW, though it's unlimited at a lower temperature. Only thresholds tell the two apart, so it may still rise in step with the dose.", "rev-vdW-DF2": 0.0, "r²SCAN+rVV10": 0.0, "optB88-vdW": 0.0, "RPBE": 0.0}, {"member": "SiH3CH3", "note": "Any metal from the precursor by itself grows at this compound face's rates, though it would soon cover the face, so such growth may be false. The precursor's carbon has no sink in the model's main runs, so any that stays shuts the face, and limits the growth by assumption. A lack of deposition by the precursor alone, or a window's upper end, is therefore no sign that it's stable. In the other limit, if its carbon can also become graphite with no barrier, which may be too easy, the precursor alone first goes on depositing at 225 °C in rev-vdW-DF2. Only bare C atoms and chains become graphite, so any other fragments can jam the face, and delay that by over 100 K.", "rev-vdW-DF2": 0.0, "r²SCAN+rVV10": 0.0, "optB88-vdW": 0.0, "RPBE": 0.0}, {"member": "SiH3Cl", "note": "Any metal from the precursor by itself grows at this compound face's rates, though it would soon cover the face, so such growth may be false. The precursor's carbon has no sink in the model's main runs, so any that stays shuts the face, and limits the growth by assumption. A lack of deposition by the precursor alone, or a window's upper end, is therefore no sign that it's stable. In the other limit, if its carbon can also become graphite with no barrier, which may be too easy, the precursor alone first goes on depositing at 225 °C in rev-vdW-DF2. Only bare C atoms and chains become graphite, so any other fragments can jam the face, and delay that by over 100 K. Growth counts as self-limited at 375 °C in rev-vdW-DF2; 350 to 400 °C in r²SCAN+rVV10, though it's unlimited at a lower temperature. Only thresholds tell the two apart, so it may still rise in step with the dose.", "rev-vdW-DF2": 0.0, "r²SCAN+rVV10": 0.0, "optB88-vdW": 0.0, "RPBE": 0.0}, {"member": "SiH3N(CH3)2", "note": "Any metal from the precursor by itself grows at this compound face's rates, though it would soon cover the face, so such growth may be false. The precursor's carbon has no sink in the model's main runs, so any that stays shuts the face, and limits the growth by assumption. A lack of deposition by the precursor alone, or a window's upper end, is therefore no sign that it's stable. In the other limit, if its carbon can also become graphite with no barrier, which may be too easy, the precursor alone first goes on depositing at 225 °C in rev-vdW-DF2. Only bare C atoms and chains become graphite, so any other fragments can jam the face, and delay that by over 100 K. Growth counts as self-limited at 375 °C in r²SCAN+rVV10, though it's unlimited at a lower temperature. Only thresholds tell the two apart, so it may still rise in step with the dose.", "rev-vdW-DF2": 0.0, "r²SCAN+rVV10": 0.0, "optB88-vdW": 0.0, "RPBE": 0.0}, {"member": "SiH4", "note": "Any metal from the precursor by itself grows at this compound face's rates, though it would soon cover the face, so such growth may be false. The precursor's carbon has no sink in the model's main runs, so any that stays shuts the face, and limits the growth by assumption. A lack of deposition by the precursor alone, or a window's upper end, is therefore no sign that it's stable. In the other limit, if its carbon can also become graphite with no barrier, which may be too easy, the precursor alone first goes on depositing at 225 °C in rev-vdW-DF2. Only bare C atoms and chains become graphite, so any other fragments can jam the face, and delay that by over 100 K. Growth counts as self-limited at 375 °C in rev-vdW-DF2; 350 to 400 °C in r²SCAN+rVV10, though it's unlimited at a lower temperature. Only thresholds tell the two apart, so it may still rise in step with the dose.", "rev-vdW-DF2": 0.0, "r²SCAN+rVV10": 0.0, "optB88-vdW": 0.0, "RPBE": 0.0}, {"member": "SiH4 and then H2", "note": "Any metal from the precursor by itself grows at this compound face's rates, though it would soon cover the face, so such growth may be false. The precursor's carbon has no sink in the model's main runs, so any that stays shuts the face, and limits the growth by assumption. A lack of deposition by the precursor alone, or a window's upper end, is therefore no sign that it's stable. In the other limit, if its carbon can also become graphite with no barrier, which may be too easy, the precursor alone first goes on depositing at 225 °C in rev-vdW-DF2. Only bare C atoms and chains become graphite, so any other fragments can jam the face, and delay that by over 100 K. Growth counts as self-limited at 525 to 650 °C in rev-vdW-DF2; 525 to 650 °C in r²SCAN+rVV10; 475 to 650 °C in optB88-vdW, though it's unlimited at a lower temperature. Only thresholds tell the two apart, so it may still rise in step with the dose. In rev-vdW-DF2 at 350 to 400 °C a dose converts or removes nearly all of the main solid in the one layer within reach, so with a deeper reach it might go on.", "rev-vdW-DF2": 0.0, "r²SCAN+rVV10": 0.0, "optB88-vdW": 0.0, "RPBE": 0.0}, {"member": "SiHCl3 and then H2", "note": "Any metal from the precursor by itself grows at this compound face's rates, though it would soon cover the face, so such growth may be false. The precursor's carbon has no sink in the model's main runs, so any that stays shuts the face, and limits the growth by assumption. A lack of deposition by the precursor alone, or a window's upper end, is therefore no sign that it's stable. In the other limit, if its carbon can also become graphite with no barrier, which may be too easy, the precursor alone first goes on depositing at 225 °C in rev-vdW-DF2. Only bare C atoms and chains become graphite, so any other fragments can jam the face, and delay that by over 100 K. Growth counts as self-limited at 525 to 650 °C in rev-vdW-DF2; 525 to 650 °C in r²SCAN+rVV10; 475 to 650 °C in optB88-vdW, though it's unlimited at a lower temperature. Only thresholds tell the two apart, so it may still rise in step with the dose. In rev-vdW-DF2 at 350 to 400 °C a dose converts or removes nearly all of the main solid in the one layer within reach, so with a deeper reach it might go on.", "rev-vdW-DF2": 0.0, "r²SCAN+rVV10": 0.0, "optB88-vdW": 0.0, "RPBE": 0.0}], "agreement": {"margin": 25.0, "all methods but RPBE": {"on_each_member's_sign": {"agree": 0, "disagree": 0, "too_close_to_tell": 11}, "on_each_pair's_order": {"agree": 0, "disagree": 0, "too_close_to_tell": 55}}, "all methods": {"on_each_member's_sign": {"agree": 0, "disagree": 0, "too_close_to_tell": 11}, "on_each_pair's_order": {"agree": 0, "disagree": 0, "too_close_to_tell": 55}}, "r²SCAN+rVV10 against rev-vdW-DF2": {"on_each_member's_sign": {"agree": 0, "disagree": 0, "too_close_to_tell": 11}, "on_each_pair's_order": {"agree": 0, "disagree": 0, "too_close_to_tell": 55}, "mean_difference": 0.0, "mean_absolute_difference_as_percent_of_the_mean_size": null, "mean_absolute_difference_in_changes_between_members_as_percent_of_their_mean_size": null}, "optB88-vdW against rev-vdW-DF2": {"on_each_member's_sign": {"agree": 0, "disagree": 0, "too_close_to_tell": 11}, "on_each_pair's_order": {"agree": 0, "disagree": 0, "too_close_to_tell": 55}, "mean_difference": 0.0, "mean_absolute_difference_as_percent_of_the_mean_size": null, "mean_absolute_difference_in_changes_between_members_as_percent_of_their_mean_size": null}, "RPBE against rev-vdW-DF2": {"on_each_member's_sign": {"agree": 0, "disagree": 0, "too_close_to_tell": 11}, "on_each_pair's_order": {"agree": 0, "disagree": 0, "too_close_to_tell": 55}, "mean_difference": 0.0, "mean_absolute_difference_as_percent_of_the_mean_size": null, "mean_absolute_difference_in_changes_between_members_as_percent_of_their_mean_size": null}}}]}